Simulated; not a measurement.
{"material": "amorphous Si₆₀Y₄₀ oxynitride with 36% N", "family": "silicate, aluminate and oxynitride glasses", "design": {"Al": 0, "Mg": 0, "Sr": 0, "La": 0, "Y": 40, "Sc": 0, "Ta": 0, "Ti": 0, "nitrogen": 36}, "nominal_atomic_percent": {"Si": 23.76, "Y": 15.84, "O": 38.66, "N": 21.75}, "method": "One small cell of this glass, which a learned potential quenched from the melt. r²SCAN in the DFT code relaxed the atoms without spin, in a cell whose volume the potential had set, and HSE06 was run on the result. A gap lies between a cell's highest filled and lowest empty levels at Γ, so tail and defect states count. The formation energy is from the elements' crystals and O₂ and N₂ molecules, with no correction. The quench is many orders of magnitude faster than any real melt's, and the glass has no hydrogen or pores, so a deposited film may be denser or lighter. This composition may crystallise, unmix or lose nitrogen when it is really melted.", "check_against_measurements": "None of these values has been checked against measurements.", "atoms_in_the_cell": {"N": 17, "O": 32, "Si": 19, "Y": 13}, "shows_crystalline_order": false, "formation_energy_ev_per_atom": -2.615, "r2scan_gap_ev": 3.758, "hse06_gap_ev": 4.653, "relaxation": {"converged": true, "steps": 7, "energy_change_ev": -0.137, "largest_force_left_ev_per_angstrom": 0.038}, "structure_from_the_learned_potential": {"cubic_cell_side_angstrom": 10.165, "positions_angstrom": {"N": [[2.826, 9.847, 5.425], [9.545, 0.166, 9.301], [6.728, 3.343, 2.099], [5.297, 4.902, 4.254], [5.391, 9.215, 5.911], [4.309, 4.681, 1.521], [2.14, 6.842, 1.803], [0.801, 7.899, 3.99], [3.5, 2.26, 9.301], [7.746, 8.303, 7.758], [7.122, 6.73, 5.82], [1.843, 4.072, 0.962], [8.73, 1.767, 7.224], [0.468, 2.9, 9.023], [9.058, 4.162, 0.896], [2.176, 2.481, 4.522], [0.356, 0.34, 4.535]], "O": [[2.55, 4.176, 7.743], [9.986, 7.427, 6.526], [6.752, 4.578, 9.791], [4.257, 2.108, 6.026], [4.836, 10.013, 10.143], [1.949, 0.198, 0.357], [3.603, 10.066, 7.889], [1.202, 8.291, 9.266], [8.677, 5.534, 7.818], [4.863, 7.967, 2.004], [5.898, 1.175, 8.272], [3.351, 6.161, 9.75], [3.418, 7.615, 7.134], [0.084, 8.832, 1.466], [9.567, 2.918, 4.387], [9.493, 6.489, 2.121], [6.946, 8.484, 3.256], [7.193, 7.947, 0.619], [6.724, 1.216, 4.026], [0.396, 5.634, 9.533], [9.624, 5.548, 4.863], [1.786, 1.693, 7.076], [5.174, 4.897, 6.914], [2.66, 9.602, 2.863], [7.978, 9.504, 5.475], [7.242, 0.662, 1.656], [1.818, 5.886, 5.762], [0.613, 1.821, 2.328], [7.337, 3.937, 5.729], [7.942, 2.164, 9.799], [6.744, 5.95, 2.233], [4.723, 1.365, 2.45]], "Si": [[6.248, 5.194, 5.674], [9.275, 1.794, 8.844], [6.866, 8.463, 6.189], [8.386, 6.885, 7.016], [0.65, 1.95, 3.933], [2.788, 1.442, 5.74], [7.572, 3.49, 0.524], [5.572, 4.731, 2.583], [0.648, 7.414, 2.273], [0.546, 6.682, 5.165], [4.421, 0.86, 8.912], [0.42, 4.164, 0.115], [3.853, 9.054, 6.633], [2.105, 2.702, 8.364], [0.602, 9.535, 10.151], [6.314, 1.713, 2.512], [1.657, 9.445, 4.153], [2.832, 5.45, 1.123], [6.439, 7.578, 2.021]], "Y": [[6.571, 1.728, 6.211], [4.629, 4.433, 9.115], [7.145, 9.946, 9.698], [3.246, 8.471, 0.567], [8.563, 9.947, 3.322], [1.836, 6.502, 8.072], [9.674, 9.878, 6.83], [4.809, 9.579, 3.647], [8.489, 6.241, 10.08], [9.417, 3.771, 6.47], [2.66, 1.974, 1.549], [8.717, 4.615, 3.121], [3.429, 4.313, 5.502]]}}, "structure_relaxed_by_dft": {"cubic_cell_side_angstrom": 10.165, "positions_angstrom": {"N": [[2.853, 9.884, 5.4], [9.597, 0.162, 9.29], [6.713, 3.323, 2.065], [5.337, 4.894, 4.245], [5.399, 9.26, 5.948], [4.279, 4.636, 1.541], [2.126, 6.815, 1.8], [0.815, 7.885, 4.006], [3.496, 2.247, 9.283], [7.762, 8.358, 7.755], [7.094, 6.755, 5.865], [1.817, 4.083, 0.952], [8.728, 1.748, 7.236], [0.458, 2.915, 9.005], [9.048, 4.165, 0.876], [2.196, 2.482, 4.476], [0.359, 0.336, 4.52]], "O": [[2.556, 4.183, 7.768], [9.974, 7.444, 6.536], [6.739, 4.541, 9.767], [4.269, 2.133, 6.013], [4.861, 9.992, 10.129], [1.97, 0.223, 0.403], [3.594, 10.032, 7.908], [1.276, 8.319, 9.29], [8.647, 5.545, 7.809], [4.897, 7.965, 2.055], [5.888, 1.188, 8.285], [3.365, 6.141, 9.764], [3.353, 7.613, 6.982], [0.113, 8.828, 1.477], [9.596, 2.946, 4.382], [9.497, 6.48, 2.122], [6.995, 8.431, 3.292], [7.201, 7.949, 0.632], [6.758, 1.226, 4.018], [0.37, 5.653, 9.522], [9.533, 5.595, 4.838], [1.798, 1.705, 7.054], [5.153, 4.928, 6.885], [2.675, 9.544, 2.864], [7.973, 9.523, 5.476], [7.245, 0.642, 1.65], [1.708, 5.796, 5.793], [0.607, 1.824, 2.318], [7.331, 3.937, 5.772], [7.953, 2.144, 9.798], [6.744, 5.936, 2.202], [4.738, 1.356, 2.463]], "Si": [[6.254, 5.205, 5.674], [9.295, 1.78, 8.852], [6.861, 8.486, 6.197], [8.376, 6.909, 7.032], [0.655, 1.953, 3.919], [2.803, 1.47, 5.71], [7.57, 3.473, 0.509], [5.57, 4.715, 2.567], [0.655, 7.399, 2.285], [0.499, 6.679, 5.179], [4.411, 0.839, 8.916], [0.408, 4.184, 0.087], [3.841, 9.072, 6.619], [2.105, 2.7, 8.354], [0.644, 9.548, 0.003], [6.323, 1.698, 2.506], [1.662, 9.437, 4.153], [2.825, 5.438, 1.125], [6.463, 7.575, 2.04]], "Y": [[6.559, 1.68, 6.218], [4.613, 4.395, 9.096], [7.139, 9.939, 9.691], [3.237, 8.504, 0.678], [8.563, 9.932, 3.322], [1.862, 6.514, 8.103], [9.669, 9.88, 6.843], [4.808, 9.59, 3.671], [8.46, 6.208, 10.083], [9.404, 3.791, 6.462], [2.671, 2.057, 1.567], [8.716, 4.619, 3.101], [3.426, 4.333, 5.471]]}}, "run_times": ["a learned potential's quench at 7 K/ps in LAMMPS, 4 melts to a run, 4 runs (399 atoms): 2,966 to 3,333 s each on 4 vCPUs (AMD EPYC, Intel Xeon).", "a learned potential's quench of 6 small cells in LAMMPS (78 atoms): 165 s on 4 vCPUs (AMD EPYC).", "r²SCAN relaxation, 6 runs (78 to 81 atoms): 28 to 60 s each on 16 vCPUs (AMD EPYC, Intel Xeon).", "r²SCAN single point, 6 runs (78 to 81 atoms): 7 to 26 s each on 16 vCPUs (AMD EPYC, Intel Xeon).", "HSE06 single point, 6 runs (78 to 81 atoms): 14 to 28 s each on 16 vCPUs (AMD EPYC, Intel Xeon)."]}